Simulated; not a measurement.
{"formula": "Mg3Pt2Ge2", "space_group": "Pbcm", "property": "Bader charges", "method": {"name": "r²SCAN, with Bader's analysis of the density", "program": "our DFT code", "known_error": "In our tests on over 100 crystals, our DFT code's and VASP's mean charges of an element differed by 0.01 e in the median, and by about 0.3 e at most, in perchlorates, where our DFT code's match a calculation with all the electrons."}, "notes": ["Sites are numbered by element in the order of the structure's list, and are given only where an element's atoms differ by 0.05 e or more.", "A Bader charge is not an oxidation state: in a salt it's usually smaller, and in an alloy it also counts how the atoms share the space.", "Our own script averages the atoms' charges, and gives any maximum of the density on a bond between two like atoms of a non-metal or metalloid to those atoms.", "Electrons between the atoms, as in an electride, count as an atom's unless the density has a maximum there.", "The values leave out spin–orbit coupling."], "values": {"mean_charges_e": {"Mg": 1.62, "Pt": -1.89, "Ge": -0.53}, "charges_of_unlike_sites_e": {"Ge1": -0.07, "Ge2": -1.0}, "mean_basin_volumes_Å3": {"Mg": 6.2, "Pt": 29.5, "Ge": 23.5}}, "structure": {"cell": {"a": 5.228, "b": 7.399, "c": 12.895}, "sites": [["Mg", "4d", 0.1179, 0.2498, 0.25], ["Mg", "8e", 0.3596, 0.6109, 0.598], ["Pt", "8e", 0.1373, 0.544, 0.095], ["Ge", "4c", 0.1679, 0.25, 0], ["Ge", "4d", 0.3984, 0.5975, 0.25]], "relaxed_in": "r²SCAN", "starting_structure": "a guess, made by putting other elements into another crystal's structure, and relaxing or resizing it with learned potentials"}, "ground_state": {"method": "r²SCAN", "program": "our DFT code", "energy_above_hull_meV_per_atom": 0, "magnetic_order": "none"}, "run_times": {"this_property": ["Our DFT code, r²SCAN single point with Bader charges (28 atoms, 180 k-points): 65 s on 16 vCPUs (Intel Xeon)."]}}